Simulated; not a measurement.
{"series": "Local modes of Cl_C–P_C in 4H-SiC, by charge", "what_changes": "the charge", "about": "These values are gathered from the members' own records, and the series may have further members that aren't given here. A pair of members is compared in the methods that have both. The methods disagree on it if two put it in opposite orders, each by more than any stated margin, and it's otherwise too close to tell if one is within that margin. Signs are counted likewise. A percentage is null where the mean size is within the margin. Agreement between methods doesn't show that they're right.", "quantities": [{"quantity": "the harmonic wavenumber of the highest local vibrational mode of the defect's light atoms and their neighbours, in cm⁻¹", "methods_and_checks": ["Plane-wave PAW DFT in VASP, by finite displacements, in cells of 64 to 224 sites. Each method relaxes the defect itself, on one fixed lattice. A mode counts as local only outside the host's phonon bands, so a defect with none may still vibrate faster than one whose mode lies in a gap between them. Another method's value is for the mode that is highest in r²SCAN, though it may not be that method's own highest. It's r²SCAN's value times their ratio, which may be from a smaller cell or fewer k-points. A small v is a vacancy. For modes of heavier atoms, r²SCAN passed a check against 45 measured lines in semiconductors, with none in an oxide. It found no mode for one. Its harmonic values of the rest were 2.0% off on average and 9% at worst, and its changes between defects in one host were 8% off, with the right sign in 269 of the 270 that were over 3%. HSE06 was about 2% off, and PBEsol and RPBE 3 to 4% too low."], "members": [{"member": "-1", "note": "In r²SCAN it lies in the gap between the host's phonon bands, from 627 to 740 cm⁻¹. The light atom with the largest share is P (45%), which is nearest to Si at 2.09 Å and Si at 2.12 Å.", "r²SCAN": 664.0, "HSE06": 665.0, "PBEsol": 643.0, "RPBE": 651.0}, {"member": "0", "note": "In r²SCAN it lies in the gap between the host's phonon bands, from 627 to 740 cm⁻¹. The light atom with the largest share is P (23%), which is nearest to Si at 2.09 Å and Si at 2.12 Å.", "r²SCAN": 678.0, "HSE06": 682.0, "PBEsol": 671.0, "RPBE": 674.0}], "agreement": {"margin": 10.0, "all methods": {"on_each_member's_sign": {"agree": 2, "disagree": 0}, "on_each_pair's_order": {"agree": 1, "disagree": 0}}, "HSE06 against r²SCAN": {"on_each_member's_sign": {"agree": 2, "disagree": 0}, "on_each_pair's_order": {"agree": 1, "disagree": 0}, "mean_difference": 2.5, "mean_absolute_difference_as_percent_of_the_mean_size": 0.4, "mean_absolute_difference_in_changes_between_members_as_percent_of_their_mean_size": 21.4}, "PBEsol against r²SCAN": {"on_each_member's_sign": {"agree": 2, "disagree": 0}, "on_each_pair's_order": {"agree": 1, "disagree": 0}, "mean_difference": -14.0, "mean_absolute_difference_as_percent_of_the_mean_size": 2.1, "mean_absolute_difference_in_changes_between_members_as_percent_of_their_mean_size": 100.0}, "RPBE against r²SCAN": {"on_each_member's_sign": {"agree": 2, "disagree": 0}, "on_each_pair's_order": {"agree": 1, "disagree": 0}, "mean_difference": -8.5, "mean_absolute_difference_as_percent_of_the_mean_size": 1.3, "mean_absolute_difference_in_changes_between_members_as_percent_of_their_mean_size": 64.3}}}]}